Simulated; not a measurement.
{"series": "Ordered monolayers: R–PO(OH)₂ → RPO₃* + H₂; bare Cu(111); 4.55 molecules per nm²", "what_changes": "the tail", "about": "These values are gathered from the members' own records, and the series may have further members that aren't given here. A pair of members is compared in the methods that have both. The methods disagree on it if two put it in opposite orders, each by more than any stated margin, and it's otherwise too close to tell if one is within that margin. Signs are counted likewise. A percentage is null where the mean size is within the margin. Agreement between methods doesn't show that they're right.", "quantities": [{"quantity": "the energy of the equation, per molecule, in eV", "methods_and_checks": ["Plane-wave PAW DFT in VASP 6.6.1, at 0 K with no vibrations. rev-vdW-DF2 relaxed the structures, and r²SCAN+rVV10, optB88-vdW and BEEF-vdW are single points on those. These calculations missed our marks against measured monolayers, as their changes of work function are off by 69 to 87%, mostly too negative, and their energies are unchecked. A second, harder search of 55 random layers found a packing over 0.1 eV lower for 3 of them, by up to 0.3 eV (16%). It moved their changes of work function, which depend strongly on the packing, by about 0.14 eV (12%) on average, and by up to 1.6 eV."], "members": [{"member": "R = butyl", "rev-vdW-DF2": -0.87, "r²SCAN+rVV10": -1.19, "optB88-vdW": -1.2, "BEEF-vdW": -0.45}, {"member": "R = phenyl", "rev-vdW-DF2": -1.06, "r²SCAN+rVV10": -1.42, "optB88-vdW": -1.38, "BEEF-vdW": -0.57}, {"member": "R = octyl", "rev-vdW-DF2": -1.2, "r²SCAN+rVV10": -1.53, "optB88-vdW": -1.67, "BEEF-vdW": -0.7}, {"member": "R = dodecyl", "rev-vdW-DF2": -1.55, "r²SCAN+rVV10": -1.88, "optB88-vdW": -2.16, "BEEF-vdW": -0.96}, {"member": "R = octadecyl", "rev-vdW-DF2": -2.07, "r²SCAN+rVV10": -2.41, "optB88-vdW": -2.89, "BEEF-vdW": -1.32}], "agreement": {"margin": 0.1, "all methods": {"on_each_member's_sign": {"agree": 5, "disagree": 0}, "on_each_pair's_order": {"agree": 10, "disagree": 0}}, "r²SCAN+rVV10 against rev-vdW-DF2": {"on_each_member's_sign": {"agree": 5, "disagree": 0}, "on_each_pair's_order": {"agree": 10, "disagree": 0}, "mean_difference": -0.336, "mean_absolute_difference_as_percent_of_the_mean_size": 24.9, "mean_absolute_difference_in_changes_between_members_as_percent_of_their_mean_size": 3.1}, "optB88-vdW against rev-vdW-DF2": {"on_each_member's_sign": {"agree": 5, "disagree": 0}, "on_each_pair's_order": {"agree": 10, "disagree": 0}, "mean_difference": -0.51, "mean_absolute_difference_as_percent_of_the_mean_size": 37.8, "mean_absolute_difference_in_changes_between_members_as_percent_of_their_mean_size": 44.3}, "BEEF-vdW against rev-vdW-DF2": {"on_each_member's_sign": {"agree": 5, "disagree": 0}, "on_each_pair's_order": {"agree": 10, "disagree": 0}, "mean_difference": 0.55, "mean_absolute_difference_as_percent_of_the_mean_size": 40.7, "mean_absolute_difference_in_changes_between_members_as_percent_of_their_mean_size": 26.3}}}, {"quantity": "the change of work function, in eV", "methods_and_checks": ["Plane-wave PAW DFT in VASP 6.6.1, at 0 K with no vibrations. rev-vdW-DF2 relaxed the structures, and r²SCAN+rVV10, optB88-vdW and BEEF-vdW are single points on those. These calculations missed our marks against measured monolayers, as their changes of work function are off by 69 to 87%, mostly too negative, and their energies are unchecked. A second, harder search of 55 random layers found a packing over 0.1 eV lower for 3 of them, by up to 0.3 eV (16%). It moved their changes of work function, which depend strongly on the packing, by about 0.14 eV (12%) on average, and by up to 1.6 eV."], "members": [{"member": "R = butyl", "rev-vdW-DF2": -1.17, "r²SCAN+rVV10": -1.17, "optB88-vdW": -1.14, "BEEF-vdW": -0.94}, {"member": "R = phenyl", "rev-vdW-DF2": -1.28, "r²SCAN+rVV10": -1.31, "optB88-vdW": -1.21, "BEEF-vdW": -1.07}, {"member": "R = octyl", "rev-vdW-DF2": -1.18, "r²SCAN+rVV10": -1.18, "optB88-vdW": -1.11, "BEEF-vdW": -0.95}, {"member": "R = dodecyl", "rev-vdW-DF2": -1.17, "r²SCAN+rVV10": -1.16, "optB88-vdW": -1.13, "BEEF-vdW": -0.93}, {"member": "R = octadecyl", "rev-vdW-DF2": -1.16, "r²SCAN+rVV10": -1.15, "optB88-vdW": -1.07, "BEEF-vdW": -0.92}], "agreement": {"margin": 0.3, "all methods": {"on_each_member's_sign": {"agree": 5, "disagree": 0}, "on_each_pair's_order": {"agree": 0, "disagree": 0, "too_close_to_tell": 10}}, "r²SCAN+rVV10 against rev-vdW-DF2": {"on_each_member's_sign": {"agree": 5, "disagree": 0}, "on_each_pair's_order": {"agree": 0, "disagree": 0, "too_close_to_tell": 10}, "mean_difference": -0.002, "mean_absolute_difference_as_percent_of_the_mean_size": 0.8, "mean_absolute_difference_in_changes_between_members_as_percent_of_their_mean_size": null}, "optB88-vdW against rev-vdW-DF2": {"on_each_member's_sign": {"agree": 5, "disagree": 0}, "on_each_pair's_order": {"agree": 0, "disagree": 0, "too_close_to_tell": 10}, "mean_difference": 0.06, "mean_absolute_difference_as_percent_of_the_mean_size": 5.0, "mean_absolute_difference_in_changes_between_members_as_percent_of_their_mean_size": null}, "BEEF-vdW against rev-vdW-DF2": {"on_each_member's_sign": {"agree": 5, "disagree": 0}, "on_each_pair's_order": {"agree": 0, "disagree": 0, "too_close_to_tell": 10}, "mean_difference": 0.23, "mean_absolute_difference_as_percent_of_the_mean_size": 19.3, "mean_absolute_difference_in_changes_between_members_as_percent_of_their_mean_size": null}}}]}